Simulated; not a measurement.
{"formula": "LuAg6O8Cl", "space_group": "Fm-3m", "property": "plasma frequency and Fermi velocity", "method": {"name": "r²SCAN", "program": "The DFT code and BoltzTraP2 26.3.1", "known_error": "In our tests on 28 metals, its plasma frequencies missed the measured ones by 13% in the median and were mostly too high, most of all in the magnets Fe and FeSn, at 1.7 and 2.6 times the measured."}, "notes": ["BoltzTraP2 interpolated the bands from 220 irreducible k-points. The sums over the Fermi surface are at 300 K, without spin–orbit coupling. The plasma frequency is Drude's, unscreened. All electrons are taken to have one mean free path λ, which isn't calculated. Correlations that make electrons heavier are left out."], "caution": "The crystal's structure or ground state is in some doubt; see the notes after the results.", "structure": {"cell": {"a": 9.86}, "sites": [["Ag", "24d", 0, 0.25, 0.25], ["Lu", "4a", 0, 0, 0], ["Cl", "4b", 0.5, 0.5, 0.5], ["O", "32f", 0.1373, 0.1373, 0.1373]], "relaxed_in": "r²SCAN", "starting_structure": "a guess, made by putting other elements into another crystal's structure, and relaxing or resizing it with learned potentials"}, "values": {"plasma_frequency_eV": 2.13, "rms_fermi_velocity_1e5_m_per_s": 2.14, "resistivity_times_mean_free_path_1e-16_ohm_m2": 24.2}, "ground_state": {"method": "r²SCAN", "program": "dft", "energy_above_hull_meV_per_atom": 0, "magnetic_order": "none"}, "notes_on_the_results": {"notes": ["On their own k-mesh, these sums have 0.57 states per eV and atom at the Fermi level.", "The remaining notes are on the crystal's structure and ground state.", "By the formula's charges, there are holes on its Ag or its anions, which r²SCAN may spread too far. So the real crystal may have moments or a gap, as most other salts with such holes do in our calculations."]}, "run_times": {"this_property": ["r²SCAN single point with band energies (16 atoms, 6×6×6 k-mesh, bands at 20 k-points): 20 s on 4 vCPUs (Intel Xeon).", "r²SCAN single point with band energies, 6 runs (16 atoms, 6×6×6 k-mesh): from 10 s (bands at 45 k-points) to 56 s (bands at 320 k-points) on 16 vCPUs (Intel Xeon), summing to 3.4 min.", "BoltzTraP2, band interpolation and Boltzmann transport, 4 runs (16 atoms, 5 bands): from 3 s (20 irreducible k-points) to 4 s (220 irreducible k-points) on 4 vCPUs (Intel Xeon), summing to 14 s.", "Together these used 57 vCPU-minutes."]}}